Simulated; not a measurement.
{"material": "P-1 In₄Sn₃O₁₂(001) on P-3m1 BaMg₂Sb₂(0001)", "family": "junctions of semiconductors and insulators", "design": {"substrate": "BaMg2Sb2", "film": "In4Sn3O12", "fit": 1}, "method": "One abrupt interface between two stoichiometric slabs in vacuum, at 0 K, with the film strained to the substrate. Indices are on the axes of each space group's standard setting. Each crystal was relaxed beforehand in r²SCAN+rVV10 in VASP. The learned potential PET-MAD ranked its faces and endings, and with D3 chose the arrangement, and but for magnetic metals and some other magnets set the film's thinning and inner displacements and each slab's far face, which DFT holds as they are. r²SCAN+rVV10 in our DFT code (PAW, 480 eV, dipole correction) relaxed up to 6 Å on each side of the interface, and the same atoms of each slab alone, for up to three pairs of endings. The values are those of the pair with the highest work of separation less the cost of its two cuts, which is the potential's less what the bare slabs gain in DFT. Band edges are those of the unstrained bulk crystals in HSE06, plus any spin–orbit shift from r²SCAN in VASP, lined up by the atoms' potentials in each slab's middle, and followed to the interface along any field there.", "check_against_measurements": {"summary": "The valence offsets were compared with published measurements on 103 pairs, whatever face was measured, and the conduction offsets on 40, many of them derived from measured gaps. They were 0.91 and 0.93 eV off (root mean square). Half of the valence offsets were within 0.38 eV, but 19 missed by over 1 eV, and the worst by 3.9 eV. Sorted afterwards, those with a face that is said to be made neutral by a partly filled plane, or with a warning of a field, did no better than predicting no change, and those with a gap of over 6 eV were about 1.2 eV off. The work and the dipole are unchecked. About a fifth of the library was added after this comparison: most of its magnets, ordered alloys and semimetals, every crystal of over 24 atoms, and those with Pr, Nd or a noble gas.", "properties": {"valence offset": {"bar": "missed, with a mean error in a change of 0.92 eV, against a bar of 0.35 and 1.76 for predicting no change", "least_change_taken_as_resolved": "0.95 eV"}, "conduction offset": {"bar": "missed, with a mean error in a change of 0.70 eV, against a bar of 0.35 and 1.42 for predicting no change", "least_change_taken_as_resolved": "0.95 eV"}}}, "warnings": ["Only those faces of In₄Sn₃O₁₂ that have small cells were tried, so it may have one of lower energy.", "In₄Sn₃O₁₂ is an ordered cell, which stands for a crystal whose mixed atoms are usually disordered.", "Nothing tests how far the two crystals would react in time, or whether this interface could be grown. Other faces, endings or oxygen contents can give very different values."], "caution": "Some of these results are doubtful; see the notes after them.", "substrate": {"formula": "BaMg2Sb2", "space_group": "P-3m1", "lattice_lengths_A": [4.776, 4.776, 8.149], "face": "(0001)", "cells_in_the_ending": 1, "outer_planes_before_relaxing": "Mg, Sb at 0.9 Å", "on_the_relaxed_bare_face": "each element's outermost atom lies at a depth of 0.0 Å for Mg, 0.5 Å for Sb and 2.8 Å for Ba", "hse06_gap_eV": 1.17, "r2scan_rvv10_gap_without_spin_orbit_coupling_eV": 1.16, "spin_orbit_coupling_included": true, "bare_ionisation_energy_eV": 4.19, "bare_electron_affinity_eV": 3.03}, "film": {"formula": "In4Sn3O12", "space_group": "P-1", "lattice_lengths_A": [6.178, 6.266, 12.492], "face": "(001)", "cells_in_the_ending": 1, "outer_planes_before_relaxing": "InO₂, SnO at 0.7 Å, O at 1.5 Å, InO at 1.9 Å", "on_the_relaxed_bare_face": "each element's outermost atom lies at a depth of 0.0 Å for O, 0.4 Å for In and 1.2 Å for Sn", "note": "The lattice lengths are the unstrained crystal's, and the bare levels the strained film's.", "hse06_gap_eV": 2.78, "r2scan_rvv10_gap_without_spin_orbit_coupling_eV": 1.78, "spin_orbit_coupling_included": true, "bare_ionisation_energy_eV": 8.29, "bare_electron_affinity_eV": 5.51}, "fit": "2 cells of In₄Sn₃O₁₂(001) on 4 of BaMg₂Sb₂(0001), with [110] along [1-100], in 79.0 Å² and 212 atoms; the film is strained by +2.9% and +0.5% in the plane and −1.5% along its normal", "values": {"valence_offset_eV": -2.58, "conduction_offset_eV": -0.96, "work_of_separation_J_per_m2": 2.04, "shortest_distance_across_A": 1.9, "interface_dipole_eV": 1.52, "alignment": "staggered (type II), with the lower conduction edge in In₄Sn₃O₁₂ and the higher valence edge in BaMg₂Sb₂"}, "standard_errors": {"work_of_separation_J_per_m2": 0.05, "valence_offset_eV": 0.21, "conduction_offset_eV": 0.21, "interface_dipole_eV": 0.23}, "definitions": {"valence_offset_eV": "The film's valence edge less the substrate's.", "conduction_offset_eV": "The film's conduction edge less the substrate's.", "work_of_separation_J_per_m2": "The energy to part the interface into two relaxed slabs, with the film still strained.", "shortest_distance_across_A": "The shortest distance between an atom of the substrate and one of the film.", "interface_dipole_eV": "How far joining raises the film's levels against the substrate's, from where a common vacuum level puts them.", "standard_errors": "Rough allowances for tied endings, a field in a slab, charge in r²SCAN's bands or a semimetal's gap on the k-mesh. They aren't statistical, and leave out the method's own error."}, "search": ["the learned potential PET-MAD, with D3's dispersion, relaxed 48 placings of 3 pairs of endings, and has a work of separation of 2.12 J/m² for this one", "BaMg₂Sb₂ ends, before relaxing and in one cell of its face, in Mg, Sb at 0.9 Å", "In₄Sn₃O₁₂ ends, before relaxing and in one cell of its face, in InO₂, SnO at 0.7 Å, O at 1.5 Å, InO at 1.9 Å"], "other_endings": ["in the same DFT with In₄Sn₃O₁₂ ending in SnO₂, InO at 0.6 Å, O at 1.4 Å, InO at 1.9 Å, which ranks 0.01 J/m² behind: valence offset −2.71 eV, conduction offset −1.10 eV, dipole +1.28 eV and work of separation 1.93 J/m², with a bare ionisation energy of 8.18 eV for In₄Sn₃O₁₂ and O–Mg nearest across (its joined cell's furthest atom, of Sb, moved 2.47 Å; less sure, for a field in a slab, charge in r²SCAN's own bands and a rearranged joined cell)", "in the same DFT with In₄Sn₃O₁₂ ending in InO, O at 0.5 Å, SnO at 1.3 Å, InO₂ at 1.9 Å (the cut goes through a plane of InO₂, and leaves it partly filled, with InO), which ranks 0.55 J/m² behind: valence offset −3.14 eV, conduction offset −1.52 eV, dipole +1.28 eV and work of separation 1.54 J/m², with a bare ionisation energy of 8.61 eV for In₄Sn₃O₁₂ and O–Mg nearest across (its joined cell's furthest atom, of Mg, moved 2.16 Å; less sure, for a field in a slab, charge in r²SCAN's own bands and a rearranged joined cell)", "another pair of endings ties with the first, in this ranking or in the potential's alone, so its values could have come first"], "bonding": "shortest distance across 1.90 Å (O–Mg, the film's atom first); contacts within 1.17 times their covalent radii and 0.7 Å of both atoms' shortest: O–Mg 11.4 per nm² at 1.90–2.05 Å, Sn–Sb 2.5 per nm² at 2.86–2.89 Å, In–Sb 3.8 per nm² at 2.87–3.11 Å", "structure": {"cell_A": [[0.0, 8.272, 0.0], [-9.552, 0.0, 0.0], [0.0, 0.0, 60.48]], "symbols": "Mg Sb Ba Sb Mg Mg Sb Ba Sb Mg Mg Sb Ba Sb Mg Mg Sb Ba Sb Mg Mg Sb Ba Sb Mg Mg Sb Ba Sb Mg Mg Sb Ba Sb Mg Mg Sb Ba Sb Mg Mg Sb Ba Sb Mg Mg Sb Ba Sb Mg Mg Sb Ba Sb Mg Mg Sb Ba Sb Mg O O In Sn O O In O O Sn O O In O In O Sn O O O O Sn O In O In O O Sn O O In O O Sn In O O O O In Sn O O In O O Sn O O In O In O Sn O O O O Sn O In O In O O Sn O O In O O Sn In O O O O In Sn O O In O O Sn O O In O In O Sn O O O O Sn O In O In O O Sn O O In O O Sn In O O O O In Sn O O In O O Sn O O In O In O Sn O O O O Sn O In O In O O Sn O O In O O Sn In O O", "substrate_atoms": 60, "positions_from_the_learned_potential_A": [[-2.39, 1.38, 6.95], [-4.78, 2.76, 7.48], [-4.77, 0.0, 9.79], [-2.39, 1.38, 11.97], [-4.78, 2.76, 12.85], [-2.39, 1.38, 14.87], [-4.78, 2.76, 15.74], [-4.78, 0.0, 17.93], [-2.39, 1.38, 20.12], [-4.78, 2.76, 21.0], [-2.39, 1.38, 23.01], [-4.78, 2.76, 23.89], [-4.75, 8.18, 26.21], [-2.07, 1.5, 28.61], [-4.85, 2.64, 29.38], [-4.78, 5.52, 6.95], [-7.17, 6.89, 7.48], [-7.16, 4.14, 9.79], [-4.78, 5.51, 11.97], [-7.16, 6.89, 12.85], [-4.78, 5.51, 14.87], [-7.16, 6.89, 15.74], [-7.16, 4.14, 17.93], [-4.78, 5.51, 20.12], [-7.16, 6.89, 21.0], [-4.78, 5.51, 23.01], [-7.16, 6.89, 23.89], [-7.15, 4.11, 25.95], [-6.25, 5.98, 28.61], [-9.05, 6.47, 29.36], [-7.17, 1.38, 6.95], [-0.0, 2.76, 7.48], [-9.55, 0.0, 9.79], [-7.16, 1.38, 11.97], [0.0, 2.76, 12.85], [-7.16, 1.38, 14.87], [0.0, 2.76, 15.74], [0.0, 0.0, 17.93], [-7.16, 1.38, 20.12], [0.0, 2.76, 21.0], [-7.16, 1.38, 23.01], [0.0, 2.76, 23.89], [-9.49, 0.06, 26.06], [-7.22, 1.68, 28.15], [-8.08, 3.69, 30.21], [-0.0, 5.52, 6.95], [-2.39, 6.89, 7.48], [-2.39, 4.14, 9.79], [-9.55, 5.51, 11.97], [-2.39, 6.89, 12.85], [-9.55, 5.51, 14.87], [-2.39, 6.89, 15.74], [-2.39, 4.14, 17.93], [-9.55, 5.51, 20.12], [-2.39, 6.89, 21.0], [-9.55, 5.51, 23.01], [-2.39, 6.89, 23.89], [-2.44, 4.08, 26.11], [-2.07, 6.64, 28.25], [-4.14, 7.81, 29.81], [-0.84, 1.1, 53.53], [-1.85, 6.54, 53.23], [-8.54, 1.66, 53.12], [-0.76, 5.1, 52.34], [-2.39, 3.95, 52.75], [-8.73, 3.86, 52.22], [-6.39, 4.22, 51.94], [-0.02, 6.72, 51.35], [-8.83, 1.16, 51.05], [-3.06, 3.52, 50.86], [-2.07, 1.77, 50.52], [-1.22, 4.45, 50.37], [-9.11, 3.01, 50.1], [-6.97, 3.38, 49.91], [-0.78, 6.16, 49.07], [-3.74, 3.24, 48.93], [-6.94, 5.14, 48.59], [-0.2, 1.82, 48.47], [-8.91, 4.58, 48.43], [-1.96, 5.08, 47.5], [-1.12, 7.83, 47.45], [-3.92, 4.52, 47.35], [-2.29, 2.21, 46.91], [-0.55, 3.53, 46.81], [-8.66, 2.16, 46.09], [-1.67, 6.63, 45.79], [-0.07, 5.15, 45.51], [-4.04, 3.69, 45.44], [-7.83, 6.04, 45.02], [-6.74, 4.32, 44.64], [-1.32, 2.91, 44.43], [-9.29, 1.33, 44.2], [-2.28, 5.73, 43.9], [-8.64, 5.69, 43.14], [-0.85, 4.49, 43.13], [-6.99, 3.55, 42.62], [-9.03, 2.99, 42.45], [-5.0, 4.47, 42.45], [-1.14, 6.04, 41.57], [-1.88, 3.4, 41.57], [-3.92, 2.83, 41.4], [-0.52, 1.88, 40.89], [-7.06, 4.83, 40.88], [-3.86, 4.78, 40.12], [-1.63, 5.05, 39.82], [-0.04, 3.47, 39.6], [-8.96, 6.2, 39.38], [-7.86, 4.48, 39.01], [-2.1, 6.83, 38.58], [-1.29, 1.24, 38.52], [-4.47, 3.89, 38.23], [-2.26, 4.22, 37.94], [-0.82, 2.85, 37.2], [-8.63, 4.18, 37.11], [-2.22, 5.99, 36.67], [-0.25, 6.82, 36.57], [-8.96, 1.3, 36.53], [-2.04, 1.8, 35.54], [-1.19, 4.55, 35.52], [-8.74, 5.39, 35.47], [-7.08, 3.11, 34.98], [-0.6, 0.24, 34.96], [-4.0, 2.98, 34.11], [-1.72, 3.35, 33.86], [-0.12, 1.86, 33.66], [-8.88, 4.56, 33.58], [-7.95, 2.77, 33.15], [-1.92, 5.2, 32.64], [-6.79, 3.84, 31.79], [-9.41, 6.24, 32.31], [-2.23, 2.5, 31.93], [-8.76, 2.17, 31.24], [-0.91, 1.08, 31.26], [-2.18, 4.43, 30.55], [-4.29, 3.83, 30.88], [-9.5, 4.98, 30.55], [-5.61, 5.24, 53.53], [-6.62, 2.4, 53.23], [-3.77, 5.8, 53.12], [-5.53, 0.96, 52.34], [-7.16, 8.08, 52.75], [-3.96, 8.0, 52.22], [-1.61, 0.09, 51.94], [-4.8, 2.59, 51.35], [-4.05, 5.3, 51.05], [-7.84, 7.66, 50.86], [-6.85, 5.91, 50.52], [-6.0, 0.32, 50.37], [-4.33, 7.14, 50.1], [-2.2, 7.52, 49.91], [-5.56, 2.02, 49.07], [-8.52, 7.38, 48.93], [-2.17, 1.01, 48.59], [-4.97, 5.96, 48.47], [-4.14, 0.44, 48.43], [-6.73, 0.94, 47.5], [-5.89, 3.7, 47.45], [-8.7, 0.38, 47.35], [-7.07, 6.34, 46.91], [-5.32, 7.67, 46.81], [-3.88, 6.29, 46.09], [-6.45, 2.5, 45.79], [-4.85, 1.01, 45.51], [-8.82, 7.82, 45.44], [-3.06, 1.9, 45.02], [-1.96, 0.19, 44.64], [-6.1, 7.05, 44.43], [-4.51, 5.47, 44.2], [-7.06, 1.6, 43.9], [-3.86, 1.55, 43.14], [-5.62, 0.36, 43.13], [-2.22, 7.68, 42.62], [-4.26, 7.12, 42.45], [-0.22, 0.34, 42.45], [-5.92, 1.91, 41.57], [-6.66, 7.53, 41.57], [-8.7, 6.97, 41.4], [-5.3, 6.02, 40.89], [-2.29, 0.69, 40.88], [-8.63, 0.65, 40.12], [-6.4, 0.92, 39.82], [-4.82, 7.61, 39.6], [-4.18, 2.06, 39.38], [-3.08, 0.34, 39.01], [-6.88, 2.69, 38.58], [-6.07, 5.37, 38.52], [-9.24, 8.02, 38.23], [-7.03, 0.09, 37.94], [-5.6, 6.98, 37.2], [-3.85, 0.04, 37.11], [-7.0, 1.86, 36.67], [-5.02, 2.68, 36.57], [-4.19, 5.44, 36.53], [-6.76, 5.97, 35.54], [-5.96, 0.43, 35.54], [-3.99, 1.22, 35.46], [-2.35, 7.16, 35.0], [-5.33, 4.37, 35.06], [-8.72, 7.16, 34.13], [-6.52, 7.55, 33.88], [-4.92, 5.76, 33.46], [-4.15, 0.29, 33.57], [-3.11, 6.83, 33.13], [-6.67, 1.22, 32.78], [-1.45, 7.9, 32.56], [-4.48, 2.05, 32.3], [-6.91, 6.86, 31.92], [-3.85, 6.61, 31.25], [-5.54, 5.41, 31.41], [-7.16, 0.49, 30.77], [-9.12, 7.83, 30.75], [-5.01, 1.06, 30.57]], "relaxed_positions_A": [[-2.39, 1.38, 6.95], [-4.78, 2.76, 7.48], [-4.77, 0.0, 9.79], [-2.39, 1.38, 11.97], [-4.78, 2.76, 12.85], [-2.39, 1.38, 14.87], [-4.78, 2.76, 15.74], [-4.78, 0.0, 17.93], [-2.39, 1.38, 20.12], [-4.78, 2.76, 21.0], [-2.39, 1.38, 23.01], [-4.78, 2.76, 23.89], [-4.73, 8.17, 26.25], [-2.04, 1.87, 28.65], [-4.85, 2.75, 29.38], [-4.78, 5.52, 6.95], [-7.17, 6.89, 7.48], [-7.16, 4.14, 9.79], [-4.78, 5.51, 11.97], [-7.16, 6.89, 12.85], [-4.78, 5.51, 14.87], [-7.16, 6.89, 15.74], [-7.16, 4.14, 17.93], [-4.78, 5.51, 20.12], [-7.16, 6.89, 21.0], [-4.78, 5.51, 23.01], [-7.16, 6.89, 23.89], [-7.17, 4.13, 25.98], [-6.19, 5.97, 28.64], [-9.07, 6.44, 29.32], [-7.17, 1.38, 6.95], [-0.0, 2.76, 7.48], [-9.55, 0.0, 9.79], [-7.16, 1.38, 11.97], [0.0, 2.76, 12.85], [-7.16, 1.38, 14.87], [0.0, 2.76, 15.74], [0.0, 0.0, 17.93], [-7.16, 1.38, 20.12], [0.0, 2.76, 21.0], [-7.16, 1.38, 23.01], [0.0, 2.76, 23.89], [-9.55, 0.06, 26.12], [-7.25, 1.72, 28.17], [-8.07, 3.65, 30.22], [-0.0, 5.52, 6.95], [-2.39, 6.89, 7.48], [-2.39, 4.14, 9.79], [-9.55, 5.51, 11.97], [-2.39, 6.89, 12.85], [-9.55, 5.51, 14.87], [-2.39, 6.89, 15.74], [-2.39, 4.14, 17.93], [-9.55, 5.51, 20.12], [-2.39, 6.89, 21.0], [-9.55, 5.51, 23.01], [-2.39, 6.89, 23.89], [-2.42, 4.03, 26.03], [-2.08, 6.45, 28.24], [-3.95, 7.89, 29.78], [-0.81, 1.09, 53.53], [-1.82, 6.53, 53.23], [-8.51, 1.66, 53.12], [-0.72, 5.09, 52.34], [-2.36, 3.94, 52.75], [-8.7, 3.85, 52.22], [-6.36, 4.21, 51.94], [0.01, 6.72, 51.35], [-8.8, 1.15, 51.05], [-3.03, 3.51, 50.86], [-2.04, 1.76, 50.52], [-1.19, 4.45, 50.37], [-9.07, 3.0, 50.1], [-6.94, 3.38, 49.91], [-0.75, 6.15, 49.07], [-3.71, 3.23, 48.93], [-6.91, 5.13, 48.6], [-0.17, 1.81, 48.48], [-8.88, 4.57, 48.43], [-1.93, 5.07, 47.5], [-1.09, 7.83, 47.45], [-3.89, 4.51, 47.35], [-2.26, 2.2, 46.91], [-0.51, 3.53, 46.81], [-8.63, 2.15, 46.09], [-1.64, 6.62, 45.79], [-0.04, 5.14, 45.51], [-4.01, 3.68, 45.44], [-7.8, 6.03, 45.02], [-6.71, 4.31, 44.65], [-1.29, 2.9, 44.43], [-9.25, 1.32, 44.2], [-2.25, 5.72, 43.9], [-8.61, 5.68, 43.14], [-0.81, 4.49, 43.13], [-6.96, 3.54, 42.62], [-9.0, 2.98, 42.45], [-4.97, 4.47, 42.45], [-1.11, 6.03, 41.57], [-1.85, 3.39, 41.57], [-3.89, 2.82, 41.4], [-0.49, 1.88, 40.89], [-7.03, 4.82, 40.88], [-3.83, 4.77, 40.12], [-1.6, 5.05, 39.82], [-0.01, 3.46, 39.6], [-8.93, 6.19, 39.38], [-7.83, 4.47, 39.01], [-2.07, 6.82, 38.58], [-1.26, 1.23, 38.52], [-4.44, 3.88, 38.23], [-2.23, 4.21, 37.94], [-0.79, 2.84, 37.2], [-8.6, 4.17, 37.11], [-2.19, 5.99, 36.68], [-0.22, 6.81, 36.57], [-8.93, 1.3, 36.53], [-2.01, 1.78, 35.6], [-1.16, 4.55, 35.54], [-8.7, 5.41, 35.46], [-7.04, 3.1, 35.0], [-0.58, 0.26, 34.9], [-3.97, 2.98, 34.13], [-1.68, 3.38, 33.84], [-0.04, 1.98, 33.83], [-8.79, 4.6, 33.59], [-7.9, 2.78, 33.15], [-1.87, 5.21, 32.62], [-6.75, 3.83, 31.79], [-9.34, 6.26, 32.3], [-2.2, 2.43, 32.01], [-8.77, 2.16, 31.3], [-0.92, 1.06, 31.15], [-2.1, 4.42, 30.44], [-4.23, 3.86, 30.94], [-9.44, 4.99, 30.58], [-5.58, 5.23, 53.53], [-6.59, 2.39, 53.23], [-3.74, 5.79, 53.12], [-5.5, 0.95, 52.34], [-7.13, 8.07, 52.75], [-3.92, 7.99, 52.22], [-1.58, 0.08, 51.94], [-4.77, 2.58, 51.35], [-4.02, 5.29, 51.05], [-7.81, 7.65, 50.86], [-6.82, 5.9, 50.52], [-5.97, 0.31, 50.37], [-4.3, 7.14, 50.1], [-2.17, 7.51, 49.91], [-5.53, 2.02, 49.07], [-8.49, 7.37, 48.93], [-2.14, 1.0, 48.6], [-4.94, 5.95, 48.48], [-4.1, 0.43, 48.43], [-6.7, 0.93, 47.5], [-5.86, 3.69, 47.45], [-8.66, 0.38, 47.35], [-7.04, 6.34, 46.91], [-5.29, 7.66, 46.81], [-3.85, 6.29, 46.09], [-6.42, 2.49, 45.79], [-4.82, 1.01, 45.51], [-8.79, 7.82, 45.44], [-3.03, 1.89, 45.02], [-1.93, 0.18, 44.65], [-6.07, 7.04, 44.43], [-4.48, 5.46, 44.2], [-7.03, 1.59, 43.9], [-3.83, 1.55, 43.14], [-5.59, 0.35, 43.13], [-2.19, 7.68, 42.62], [-4.23, 7.11, 42.45], [-0.19, 0.33, 42.45], [-5.89, 1.9, 41.57], [-6.63, 7.52, 41.57], [-8.67, 6.96, 41.4], [-5.26, 6.01, 40.89], [-2.25, 0.69, 40.88], [-8.6, 0.64, 40.12], [-6.37, 0.91, 39.82], [-4.79, 7.6, 39.6], [-4.15, 2.05, 39.38], [-3.05, 0.33, 39.01], [-6.85, 2.69, 38.58], [-6.04, 5.36, 38.52], [-9.21, 8.02, 38.23], [-7.0, 0.08, 37.94], [-5.57, 6.97, 37.2], [-3.82, 0.03, 37.11], [-6.97, 1.85, 36.68], [-4.99, 2.68, 36.57], [-4.15, 5.43, 36.53], [-6.72, 5.96, 35.58], [-5.92, 0.42, 35.56], [-3.95, 1.23, 35.45], [-2.33, 7.15, 35.02], [-5.31, 4.38, 35.03], [-8.66, 7.18, 34.16], [-6.46, 7.56, 33.87], [-4.88, 5.78, 33.48], [-4.11, 0.29, 33.6], [-3.05, 6.83, 33.12], [-6.62, 1.22, 32.79], [-1.37, 7.94, 32.61], [-4.4, 2.05, 32.28], [-6.91, 6.85, 31.94], [-3.88, 6.73, 31.29], [-5.5, 5.43, 31.4], [-7.11, 0.48, 30.75], [-9.1, 7.81, 30.72], [-4.96, 1.1, 30.53]], "largest_force_eV_per_A": 0.03}, "notes_on_the_results": {"warnings": ["The slab of In₄Sn₃O₁₂ carries a field, by which its levels are put 0.20 eV lower at the interface than in its middle. The values are less sure for that.", "In r²SCAN's narrower gaps the two crystals' bands overlap, so charge that passes between them may make the offsets too small.", "The joined cell has rearranged, moving an atom of Sb in BaMg₂Sb₂ by 2.3 Å, and another search could end elsewhere."]}, "run_times": ["structure search with the learned potential PET-MAD and D3 (212 atoms): 807 s on 16 vCPUs (Intel Xeon).", "r²SCAN+rVV10 potentials and edges of a bulk crystal in our DFT code, 2 runs (5 to 38 atoms): 6 to 14 s each on 16 vCPUs (AMD EPYC).", "HSE06 band edges of a bulk crystal in our DFT code (5 atoms): 8 s on 16 vCPUs (AMD EPYC).", "HSE06 band edges of a bulk crystal in our DFT code (38 atoms): 17 s on 60 vCPUs (AMD EPYC).", "r²SCAN+rVV10 relaxation of a slab in our DFT code, 7 runs (60 to 212 atoms): 60 to 1,631 s each on 16 vCPUs (Intel Xeon).", "r²SCAN+rVV10 single point of a slab in our DFT code, 7 runs (60 to 212 atoms): 52 to 590 s each on 16 vCPUs (Intel Xeon)."]}